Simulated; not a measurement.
{"property": "how strain changes a point defect's energies", "host": "3C-SiC", "formula": "SiC", "defect": "a vacancy of C", "symbol": "v_C", "method": "Plane-wave PAW DFT, in a supercell of 256 sites with one k-point away from Γ, Gaussian smearing of 0.01 eV and no symmetry, at 0 K and without vibrations, dispersion or spin–orbit coupling. Each charge starts from its own lowest site, structure and spin, which a search of many sites, rebonded shapes and random moves had found in r²SCAN and HSE06, without strain and with an older build. Other low shapes or spins were tried again here, and any that came lower was taken. HSE06 relaxed the atoms to 0.005 eV/Å without strain, and to 0.01 at each strain of the series. DD-r²SCAN and r²SCAN each moved the atoms again, without strain. Each method has its own lattice and elastic constants, and its cutoff's middle is 390 eV in HSE06, 450 eV in DD-r²SCAN and 450 eV in r²SCAN. DD-r²SCAN is a dielectric-dependent global hybrid on r²SCAN, whose 15.3% of exact exchange is the inverse of r²SCAN's optical permittivity. G₀W₀ gives only the slope of the host's gap, on r²SCAN's orbitals and lattice and among 6×6×6 k-points. Each relaxed cell was searched for lower electronic states, with an open shell's net spin held. A strained one starts from the unstrained structure and magnetic order, so another form may come lower under strain. Dipoles come from the stress less the perfect supercell's, averaged over the defect's own symmetry. Charged formation energies have Kumagai and Oba's correction, with r²SCAN's static permittivity and its slope in the strain. Their dipoles take the band edge's own slope, in place of the program's estimated offset.", "known_error": "Against measurements, and as a share of their mean size, HSE06 missed the volumes of 12 dopants in Si, Ge, GaAs and diamond by 20% on average, the pressure shifts of 16 levels in Si, Ge, GaAs and InP by 19%, and the traceless dipoles of 6 defects in Si and diamond by 26%, with every clear sign right. Most of those levels' shifts are largely the band's own. No other host was checked, and so no oxide or nitride.", "definitions": "Strain and stress are positive in tension. The conventional cell's a lies along x and its b in the plane of x and y, and tensors are listed as xx, yy, zz, yz, xz and xy. The elastic dipole is minus the formation energy's slope in the strain, with the atoms' chemical potentials fixed. The relaxation volume is that energy's slope in the pressure, where 1 Å³ is 6.24 meV/GPa. It's the crystal's change of volume at a fixed number of sites. An atom's listed neighbours are only its nearest, and may leave out bonds that are over about a tenth longer. So these volumes and the series leave out the new site that a vacancy's atom may take elsewhere, which its formation volume and enthalpy would include. A charged defect's values depend on where its electrons go, and have the Fermi level tied to the valence band's top unless they name the conduction band. Where a strain splits either edge, dipoles and slopes take its mean, while the series takes the highest valence state and the lowest conduction one. Under biaxial strain the crystal is a film on the named plane with a free face, and under uniaxial stress a bar along the named direction with free sides, both by linear elasticity. Slopes are for the printed orientation under each equivalent plane or direction. The series takes at each sign the one that lowers the energy most, as if the defect could turn. Each charge is oriented and turned by itself, so the difference of two charges' printed slopes needn't be a level's.", "notes": [], "host_crystal": {"space_group": "F-43m", "a_b_c_Å": {"HSE06": [4.349, 4.349, 4.349], "DD-r²SCAN": [4.344, 4.344, 4.344], "r²SCAN": [4.357, 4.357, 4.357]}, "volume_per_atom_Å3": {"HSE06": 10.28, "DD-r²SCAN": 10.25, "r²SCAN": 10.34}, "bulk_modulus_GPa": {"HSE06": 232, "DD-r²SCAN": 235, "r²SCAN": 226}, "elastic_constants_in_HSE06_GPa": {"C11": 416, "C12": 140, "C44": 259}, "band_gap_eV": {"HSE06": 2.22, "DD-r²SCAN": 2.6, "r²SCAN": 1.72}, "gap_under_pressure_meV_per_GPa": {"HSE06": -2.6, "DD-r²SCAN": -1.9, "r²SCAN": -2.8, "G₀W₀": -0.7}, "dipole_to_add_per_unit_charge_for_the_conduction_band_in_HSE06_eV": [-0.6, -0.6, -0.6, 0.0, 0.0, 0.0]}, "states": [{"charge": 2, "net_spin_μB": 0, "structure_in_HSE06": {"point_group_within_0.04_Å": "-43m", "in_words": "A site of C, which in the perfect crystal has 4 neighbours at a mean 1.88 Å, is empty, with 4 Si at 2.01 Å from its middle.", "nearest_atoms_Å": ["Si -1.16 -1.16 -1.16", "Si -1.16 1.16 1.16", "Si 1.16 1.16 -1.16", "Si 1.16 -1.16 1.16"]}, "elastic_dipole_eV": {"HSE06": [-0.8, -0.8, -0.8, 0.0, 0.0, 0.0], "DD-r²SCAN": [-0.6, -0.6, -0.6, 0.0, 0.0, 0.0], "r²SCAN": [-0.1, -0.1, -0.1, 0.0, 0.0, 0.0]}, "relaxation_volume_Å3": {"HSE06": -0.5, "DD-r²SCAN": -0.4, "r²SCAN": -0.1}, "relaxation_volume_with_the_Fermi_level_at_the_conduction_band_Å3": {"HSE06": -1.3, "DD-r²SCAN": -1.0, "r²SCAN": -1.0}, "slopes_of_the_formation_energy": {"meV_per_%_of_biaxial_strain": {"(0 0 1), (0 1 0), (1 0 0)": {"HSE06": 10, "DD-r²SCAN": 7, "r²SCAN": 1}}, "meV_per_%_of_strain_under_uniaxial_stress": {"[1 1 0], [1 -1 0], [1 0 -1], [0 1 1], [0 1 -1], [1 0 1]": {"HSE06": 5, "DD-r²SCAN": 4, "r²SCAN": 1}}}}, {"charge": 1, "net_spin_μB": 1, "structure_in_HSE06": {"point_group_within_0.04_Å": "-42m", "in_words": "A site of C, which in the perfect crystal has 4 neighbours at a mean 1.88 Å, is empty, with 4 Si at 1.93 Å from its middle. The largest moments, in μB, are 0.14 on Si, 0.14 on Si, 0.14 on Si and 0.14 on Si.", "nearest_atoms_Å": ["Si 1.07 -1.07 1.19", "Si 1.07 1.07 -1.19", "Si -1.07 -1.07 -1.19", "Si -1.07 1.07 1.19"]}, "elastic_dipole_eV": {"HSE06": [-5.7, -5.7, 5.3, 0.0, 0.0, 0.0], "DD-r²SCAN": [-5.5, -5.5, 5.6, 0.0, 0.0, 0.0], "r²SCAN": [-4.8, -4.8, 5.6, 0.0, 0.0, 0.0]}, "relaxation_volume_Å3": {"HSE06": -1.4, "DD-r²SCAN": -1.2, "r²SCAN": -1.0}, "relaxation_volume_with_the_Fermi_level_at_the_conduction_band_Å3": {"HSE06": -1.8, "DD-r²SCAN": -1.5, "r²SCAN": -1.4}, "slopes_of_the_formation_energy": {"meV_per_%_of_biaxial_strain": {"(0 0 1)": {"HSE06": 150, "DD-r²SCAN": 146, "r²SCAN": 133}, "(0 1 0), (1 0 0)": {"HSE06": -34, "DD-r²SCAN": -37, "r²SCAN": -38}}, "meV_per_%_of_strain_under_uniaxial_stress": {"[1 1 0], [1 -1 0]": {"HSE06": 79, "DD-r²SCAN": 77, "r²SCAN": 70}, "[1 0 -1], [0 1 1], [0 1 -1], [1 0 1]": {"HSE06": -18, "DD-r²SCAN": -20, "r²SCAN": -20}}}}, {"charge": 0, "net_spin_μB": 0, "structure_in_HSE06": {"point_group_within_0.04_Å": "-42m", "in_words": "A site of C, which in the perfect crystal has 4 neighbours at a mean 1.88 Å, is empty, with 4 Si at 1.84 Å from its middle.", "nearest_atoms_Å": ["Si 0.96 -0.96 1.24", "Si 0.96 0.96 -1.24", "Si -0.96 -0.96 -1.24", "Si -0.96 0.96 1.24"]}, "elastic_dipole_eV": {"HSE06": [-10.9, -10.9, 12.0, 0.0, 0.0, 0.0], "DD-r²SCAN": [-10.6, -10.6, 12.7, 0.0, 0.0, 0.0], "r²SCAN": [-10.0, -10.0, 12.2, 0.0, 0.0, 0.0]}, "relaxation_volume_Å3": {"HSE06": -2.3, "DD-r²SCAN": -2.0, "r²SCAN": -1.8}, "slopes_of_the_formation_energy": {"meV_per_%_of_biaxial_strain": {"(0 0 1)": {"HSE06": 299, "DD-r²SCAN": 295, "r²SCAN": 278}, "(0 1 0), (1 0 0)": {"HSE06": -84, "DD-r²SCAN": -90, "r²SCAN": -86}}, "meV_per_%_of_strain_under_uniaxial_stress": {"[1 1 0], [1 -1 0]": {"HSE06": 158, "DD-r²SCAN": 157, "r²SCAN": 147}, "[1 0 -1], [0 1 1], [0 1 -1], [1 0 1]": {"HSE06": -44, "DD-r²SCAN": -48, "r²SCAN": -46}}}}], "levels": [{"transition": "(+2/+1)", "above_the_valence_band_eV": {"HSE06": 1.73, "DD-r²SCAN": 1.82, "r²SCAN": 1.29}, "growth_of_its_distance_from_the_valence_band_meV_per_GPa": {"HSE06": -5, "DD-r²SCAN": -5, "r²SCAN": -6}, "growth_of_its_distance_from_the_conduction_band_meV_per_GPa": {"HSE06": 3, "DD-r²SCAN": 3, "r²SCAN": 3}}, {"transition": "(+1/0)", "above_the_valence_band_eV": {"HSE06": 1.78, "DD-r²SCAN": 2.02, "r²SCAN": 1.5}, "growth_of_its_distance_from_the_valence_band_meV_per_GPa": {"HSE06": -5, "DD-r²SCAN": -5, "r²SCAN": -5}, "growth_of_its_distance_from_the_conduction_band_meV_per_GPa": {"HSE06": 3, "DD-r²SCAN": 3, "r²SCAN": 3}}], "agreement_of_the_methods": "Each of the defect's volumes and slopes has 3 methods. Of the 15 that aren't close to zero, they agree on every sign, and their range is a median 11% of the largest size. They agree on the order of the charges' volumes.", "series_in_HSE06": {"hydrostatic_pressure": {"volume_change_%": [-1.5, 0.0, 1.5], "pressure_GPa": [3.59, 0.0, -3.38], "band_gap_eV": [2.214, 2.224, 2.232], "charge_+2": {"change_in_formation_energy_meV": [-15, 0, 5], "the_same_at_the_conduction_band_meV": [-34, 0, 21], "mean_distance_from_an_empty_site_of_C_to_its_neighbours_Å": [1.991, 2.011, 2.032]}, "charge_+1": {"change_in_formation_energy_meV": [-36, 0, 24], "the_same_at_the_conduction_band_meV": [-45, 0, 33], "mean_distance_from_an_empty_site_of_C_to_its_neighbours_Å": [1.906, 1.926, 1.946]}, "charge_0": {"change_in_formation_energy_meV": [-55, 0, 44], "mean_distance_from_an_empty_site_of_C_to_its_neighbours_Å": [1.822, 1.839, 1.856]}, "(+2/+1)_above_the_valence_band_eV": [1.713, 1.734, 1.754], "(+1/0)_above_the_valence_band_eV": [1.764, 1.783, 1.802]}, "biaxial_strain_on_(0 0 1)_unless_another_is_named": {"strain_%": [-2.0, -1.0, 0.0, 1.0, 2.0], "stress_GPa": [-9.89, -4.78, 0.0, 4.47, 8.65], "volume_change_per_unit_strain": 1.33, "band_gap_eV": [2.02, 2.123, 2.224, 2.052, 1.89], "rise_of_the_valence_top_beyond_its_mean_slope_meV": [89, 42, 0, 77, 153], "what_spin–orbit_coupling_would_add_to_that_rise_meV": [-1, -1, 0, -5, -6], "charge_+2": {"change_in_formation_energy_meV": [105, 61, 0, 151, 274], "the_same_at_the_conduction_band_meV": [-303, -140, 0, -192, -394], "mean_distance_from_an_empty_site_of_C_to_its_neighbours_Å": [1.975, 1.993, 2.011, 2.03, 2.048]}, "charge_+1": {"plane": ["(0 0 1)", "(0 0 1)", null, "(0 1 0)", "(0 1 0)"], "change_in_formation_energy_meV": [-287, -126, 0, 35, 53], "the_same_at_the_conduction_band_meV": [-490, -227, 0, -137, -281], "mean_distance_from_an_empty_site_of_C_to_its_neighbours_Å": [1.886, 1.906, 1.926, 1.943, 1.959]}, "charge_0": {"plane": ["(0 0 1)", "(0 0 1)", null, "(0 1 0)", "(0 1 0)"], "change_in_formation_energy_meV": [-677, -318, 0, -88, -182], "mean_distance_from_an_empty_site_of_C_to_its_neighbours_Å": [1.81, 1.824, 1.839, 1.853, 1.869]}, "(+2/+1)_above_the_valence_band_eV": [1.343, 1.547, 1.734, 1.618, 1.513], "(+1/0)_above_the_valence_band_eV": [1.393, 1.591, 1.783, 1.661, 1.549]}, "uniaxial_stress_along_[1 1 0]_unless_another_is_named": {"strain_%": [-1.0, 0.0, 1.0], "stress_GPa": [-5.02, 0.0, 4.76], "volume_change_per_unit_strain": 0.7, "band_gap_eV": [2.122, 2.224, 2.128], "rise_of_the_valence_top_beyond_its_mean_slope_meV": [70, 0, 40], "what_spin–orbit_coupling_would_add_to_that_rise_meV": [-6, 0, -4], "charge_+2": {"change_in_formation_energy_meV": [126, 0, 77], "the_same_at_the_conduction_band_meV": [-77, 0, -114], "mean_distance_from_an_empty_site_of_C_to_its_neighbours_Å": [2.002, 2.011, 2.021]}, "charge_+1": {"direction": ["[1 1 0]", null, "[1 0 -1]"], "change_in_formation_energy_meV": [-21, 0, 10], "the_same_at_the_conduction_band_meV": [-123, 0, -86], "mean_distance_from_an_empty_site_of_C_to_its_neighbours_Å": [1.916, 1.926, 1.935]}, "charge_0": {"direction": ["[1 1 0]", null, "[1 0 -1]"], "change_in_formation_energy_meV": [-168, 0, -51], "mean_distance_from_an_empty_site_of_C_to_its_neighbours_Å": [1.832, 1.839, 1.847]}, "(+2/+1)_above_the_valence_band_eV": [1.587, 1.734, 1.667], "(+1/0)_above_the_valence_band_eV": [1.636, 1.783, 1.722]}}, "run_times": ["HSE06 relaxation and search for lower states of the perfect supercell, in the DFT code (256 atoms): 32 s on one H200.", "HSE06 relaxation and search for lower states, in the DFT code, 3 runs (255 atoms): 26 to 46 s each on one H200.", "HSE06 relaxations and searches for lower states under strain of the perfect supercell, in the DFT code, 3 runs (256 atoms): 46 to 72 s each on one H200.", "HSE06 relaxations and searches for lower states under strain of the perfect supercell, in the DFT code, 2 runs (256 atoms): 42 to 48 s each on one H100.", "HSE06 relaxations and searches for lower states under strain, in the DFT code, 3 runs (255 atoms): 159 to 177 s each on one H200.", "r²SCAN relaxation and search for lower states of the perfect supercell, in the DFT code (256 atoms): 128 s on 8 vCPUs (AMD EPYC).", "r²SCAN relaxation, in the DFT code, 4 runs (255 atoms): 52 to 128 s each on 8 vCPUs (AMD EPYC).", "DD-r²SCAN relaxation and search for lower states of the perfect supercell, in the DFT code (256 atoms): 35 s on one H200.", "DD-r²SCAN relaxation and search for lower states, in the DFT code, 3 runs (255 atoms): 38 to 48 s each on one H200.", "r²SCAN relaxation and search for lower states, in the DFT code, 3 runs (255 atoms): 125 to 248 s each on 8 vCPUs (AMD EPYC)."]}